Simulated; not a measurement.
{"formula": "V7Se12", "space_group": "C2/m", "property": "magnetic ground state among collinear orders", "method": {"name": "r²SCAN+rVV10", "program": "dft", "known_error": "On metals of V to Ni other than oxides and halides in our tests, it told rightly whether a magnet has a net moment or is an antiferromagnet in 82 of 96, made strong magnets' net moments 14% too large on average, and gave moments to 13 of 22 that have no magnetic order. Its competing phases and elements may have used any of our builds. Put on one zero, their energies agreed within 0.13 meV per atom in nine of ten, but about one magnetic run in fifty ended in another state."}, "notes": ["The moments are spins alone, and a site's is that within a sphere whose radius is about 0.4 of its atom's shortest bond.", "A label such as V1 counts that element's sites, in the structure's order.", "Plain r²SCAN's moments in the antiferromagnetic metals that we tested were about right where the measured ones are large, but 1 to 2 μB too high where those are about 2 μB or less. Plain r²SCAN also gives moments, small or large, to many metals that have no magnetic order.", "Without a U, r²SCAN+rVV10 can turn an insulating sulfide or selenide with moments into a metal, as r²SCAN did GaV₄S₈ in our tests, though most such metals had no gap in HSE06 either.", "r²SCAN's large moments on V made several metals' volumes over 5% too large in our tests."], "caution": "Some of these results are doubtful; see the notes after them.", "structure": {"cell": {"a": 5.869, "b": 10.186, "c": 12.669, "beta": 98.82}, "sites": [["V", "2a", 0, 0, 0], ["V", "4i", 0.0795, 0, 0.2499], ["V", "8j", 0.0823, 0.334, 0.25], ["Se", "4i", 0.2087, 0, 0.6259], ["Se", "4i", 0.2938, 0, 0.8755], ["Se", "8j", 0.2056, 0.1675, 0.125], ["Se", "8j", 0.212, 0.3346, 0.6266]], "relaxed_in": "r²SCAN+rVV10", "starting_structure": "a guess, made by putting other elements into a known structure and scaling its cell"}, "values": {"magnetic_order": "antiferromagnetic", "kind_of_order_is_decided_in_this_method": true, "net_moment_μB_per_formula_unit": 0.0, "site_moments_μB": {"V1": [1.77, -1.77], "V2": [0.84, -0.84], "V3": [1.24, -1.24], "Se1": [0.11, -0.11], "Se2": [0.1, -0.1], "Se3": [0.04, -0.04], "Se4": [0.03, -0.03]}, "list_of_orders": [{"order": "the ground state's order (spins opposed in none of the V1–V2 pairs at 3.13 Å, 1/3 of the V2–V3 pairs at 3.38 Å, 1/3 of the V1–V3 pairs at 4.61 Å, none of the V3–V3 pairs at 6.60 Å and all at 6.63 Å)", "energy_meV_per_magnetic_atom": -25}, {"order": "spins opposed in none of the V1–V2 pairs at 3.13 Å, 1/3 of the V2–V3 pairs at 3.38 Å, 1/3 of the V1–V3 pairs at 4.61 Å, all of the V3–V3 pairs at 6.60 Å and none at 6.63 Å", "energy_meV_per_magnetic_atom": -23}, {"order": "spins opposed in all of the V1–V2 pairs at 3.13 Å, 1/3 of the V2–V3 pairs at 3.38 Å, 2/3 of the V1–V3 pairs at 4.61 Å, none of the V3–V3 pairs at 6.60 Å and all at 6.63 Å", "energy_meV_per_magnetic_atom": -17.5}, {"order": "spins opposed in all of the V1–V2 pairs at 3.13 Å, all of the V2–V3 pairs at 3.38 Å, none of the V1–V3 pairs at 4.61 Å, none of the V3–V3 pairs at 6.60 Å and none at 6.63 Å", "energy_meV_per_magnetic_atom": 0}]}, "ground_state": {"method": "r²SCAN+rVV10", "program": "dft", "energy_above_hull_meV_per_atom": 66}, "notes_on_the_results": {"notes": ["By their coarse meshes of k-points, the list's energies can be several meV off.", "Spins are parallel out to 3.38 Å, and opposed in all of the V3–V3 pairs at 3.40 Å and in half of the V2–V3 pairs at 3.40 Å. The spins form (010) layers 1.7 Å apart, three up and three down.", "This is the lowest state found from 36 collinear starts. The list's distances and energies, per V, are from rougher runs with fewer k-points, on the structure relaxed from parallel spins. With the two compared states relaxed and with the full k-points, this state lies 28 meV per V below the state that parallel spins led to. Some spins of a parallel start turned over by themselves, so there is no relaxed parallel state to compare with. The list leaves out further states, from −16.2 up."]}}